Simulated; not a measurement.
{"series": "Cl in intermetallic compounds, between the sites", "what_changes": "the host", "about": "These values are gathered from the members' own records, and the series may have further members that aren't given here. A pair of members is compared in the methods that have both. The methods disagree on it if two put it in opposite orders, each by more than any stated margin, and it's otherwise too close to tell if one is within that margin. Signs are counted likewise. A percentage is null where the mean size is within the margin. Agreement between methods doesn't show that they're right.", "quantities": [{"quantity": "the static solution energy from the guest's element, in eV"}, {"quantity": "the static migration barrier in the easiest direction, in eV", "methods_and_checks": ["Calculated in VASP, in an ideal crystal, at r²SCAN's structures, which began from learned potentials' searches. The other methods are single points. We found no sound measurement for this sort of guest and host, so these values are unchecked."], "members": [{"member": "Al₃Sc", "note": "With vacancies in equilibrium, r²SCAN has at most about 10^-15 of the guests as interstitials at 400 °C.", "PBEsol": 0.34, "RPBE": 0.48}, {"member": "ScAl", "note": "With vacancies in equilibrium, r²SCAN has at most about 10^-5 of the guests as interstitials at 400 °C.", "PBEsol": 1.34, "RPBE": 1.16}, {"member": "TiAl", "note": "With vacancies in equilibrium, r²SCAN has at most about 10^-5 of the guests as interstitials at 400 °C. Its own record lists a doubt.", "PBEsol": 1.72, "RPBE": 1.56}, {"member": "TiAl₃", "note": "With vacancies in equilibrium, r²SCAN has at most about 10^-18 of the guests as interstitials at 400 °C.", "PBEsol": 0.42, "RPBE": 0.3}, {"member": "CoAl", "note": "With vacancies in equilibrium, r²SCAN has at most about 10^-22 of the guests as interstitials at 400 °C. Its own record lists a doubt.", "PBEsol": 0.31, "RPBE": 0.27}, {"member": "NiAl", "note": "With vacancies in equilibrium, r²SCAN has at most about 10^-15 of the guests as interstitials at 400 °C. Its own record lists a doubt.", "PBEsol": 0.26, "RPBE": 0.26}, {"member": "Ni₂Al₃", "note": "In the lowest interstitial at least one of the host's atoms has left its own site, which may take a high barrier. The values assume that such an atom stays near, though it may go off altogether and leave the guest with a vacancy. By the quicker settings, the guest in the undisturbed crystal lies about 1.2 eV higher, and would have a higher solution energy, a stronger binding to vacancies and perhaps a lower barrier, by up to that much. Its own record lists a doubt.", "PBEsol": 0.87, "RPBE": 0.99}, {"member": "Ni₃Al", "note": "With vacancies in equilibrium, r²SCAN has at most about 10^-14 of the guests as interstitials at 400 °C. Its own record lists a doubt.", "PBEsol": 1.35, "RPBE": 0.98}, {"member": "CuAl₂", "note": "With vacancies in equilibrium, r²SCAN has at most about 10^-2 of the guests as interstitials at 400 °C.", "PBEsol": 0.83, "RPBE": 0.82}, {"member": "NbAl₃", "note": "With vacancies in equilibrium, r²SCAN has at most about 10^-15 of the guests as interstitials at 400 °C.", "PBEsol": 0.7, "RPBE": 0.69}, {"member": "Mo₃Al", "note": "With vacancies in equilibrium, r²SCAN has at most about 10^-20 of the guests as interstitials at 400 °C.", "PBEsol": 0.35, "RPBE": 0.3}, {"member": "RuAl", "note": "With vacancies in equilibrium, r²SCAN has at most about 10^-15 of the guests as interstitials at 400 °C. Its own record lists a doubt.", "PBEsol": 1.4, "RPBE": 1.21}, {"member": "RuTi", "note": "With vacancies in equilibrium, r²SCAN has at most about 10^-14 of the guests as interstitials at 400 °C.", "PBEsol": 1.21, "RPBE": 1.13}, {"member": "Ru₂Al₃", "note": "With vacancies in equilibrium, r²SCAN has at most about 10^-10 of the guests as interstitials at 400 °C.", "PBEsol": 1.64, "RPBE": 1.45}, {"member": "RhAl", "note": "With vacancies in equilibrium, r²SCAN has at most about 10^-19 of the guests as interstitials at 400 °C. Its own record lists a doubt.", "PBEsol": 0.37, "RPBE": 0.36}, {"member": "OsAl", "note": "With vacancies in equilibrium, r²SCAN has at most about 10^-24 of the guests as interstitials at 400 °C. Its own record lists a doubt.", "PBEsol": 1.0, "RPBE": 0.78}, {"member": "IrAl", "note": "With vacancies in equilibrium, r²SCAN has at most about 10^-30 of the guests as interstitials at 400 °C. Its own record lists a doubt.", "PBEsol": 0.6, "RPBE": 0.53}, {"member": "PtAl₂", "note": "In its lowest form the guest has taken a host atom's site, and pushed that atom out. In the lowest interstitial at least one of the host's atoms has left its own site, which may take a high barrier. The values assume that such an atom stays near, though it may go off altogether and leave the guest with a vacancy. By the quicker settings, the guest in the undisturbed crystal lies about 2.8 eV higher, and would have a higher solution energy, a stronger binding to vacancies and perhaps a lower barrier, by up to that much. Its own record lists a doubt.", "PBEsol": 2.19, "RPBE": 1.96}, {"member": "AuAl₂", "note": "In the lowest interstitial at least one of the host's atoms has left its own site, which may take a high barrier. The values assume that such an atom stays near, though it may go off altogether and leave the guest with a vacancy. By the quicker settings, the guest in the undisturbed crystal lies about 0.8 eV higher, and would have a higher solution energy, a stronger binding to vacancies and perhaps a lower barrier, by up to that much. With vacancies in equilibrium, r²SCAN has at most about 10^-2 of the guests as interstitials at 400 °C. Its own record lists a doubt.", "PBEsol": 0.22, "RPBE": 0.18}]}, {"quantity": "log₁₀ of a lone interstitial's diffusivity in m²/s, in the fastest direction at 400 °C, by transition-state theory with the guest's own vibrations", "methods_and_checks": ["Calculated in VASP, in an ideal crystal, at r²SCAN's structures, which began from learned potentials' searches. The other methods are single points. We found no sound measurement for this sort of guest and host, so these values are unchecked."], "members": [{"member": "Al₃Sc", "note": "With vacancies in equilibrium, r²SCAN has at most about 10^-15 of the guests as interstitials at 400 °C.", "PBEsol": -9.8, "RPBE": -10.9}, {"member": "ScAl", "note": "With vacancies in equilibrium, r²SCAN has at most about 10^-5 of the guests as interstitials at 400 °C.", "PBEsol": -16.2, "RPBE": -14.8}, {"member": "TiAl", "note": "With vacancies in equilibrium, r²SCAN has at most about 10^-5 of the guests as interstitials at 400 °C. Its own record lists a doubt.", "PBEsol": -18.5, "RPBE": -17.2}, {"member": "TiAl₃", "note": "With vacancies in equilibrium, r²SCAN has at most about 10^-18 of the guests as interstitials at 400 °C.", "PBEsol": -9.4, "RPBE": -8.3}, {"member": "CoAl", "note": "With vacancies in equilibrium, r²SCAN has at most about 10^-22 of the guests as interstitials at 400 °C. Its own record lists a doubt.", "PBEsol": -9.2, "RPBE": -9.0}, {"member": "NiAl", "note": "With vacancies in equilibrium, r²SCAN has at most about 10^-15 of the guests as interstitials at 400 °C. Its own record lists a doubt.", "PBEsol": -8.9, "RPBE": -8.9}, {"member": "Ni₂Al₃", "note": "In the lowest interstitial at least one of the host's atoms has left its own site, which may take a high barrier. The values assume that such an atom stays near, though it may go off altogether and leave the guest with a vacancy. By the quicker settings, the guest in the undisturbed crystal lies about 1.2 eV higher, and would have a higher solution energy, a stronger binding to vacancies and perhaps a lower barrier, by up to that much. Its own record lists a doubt.", "PBEsol": -13.6, "RPBE": -14.5}, {"member": "Ni₃Al", "note": "With vacancies in equilibrium, r²SCAN has at most about 10^-14 of the guests as interstitials at 400 °C. Its own record lists a doubt.", "PBEsol": -16.4, "RPBE": -13.7}, {"member": "CuAl₂", "note": "With vacancies in equilibrium, r²SCAN has at most about 10^-2 of the guests as interstitials at 400 °C.", "PBEsol": -12.5, "RPBE": -12.4}, {"member": "NbAl₃", "note": "With vacancies in equilibrium, r²SCAN has at most about 10^-15 of the guests as interstitials at 400 °C.", "PBEsol": -12.1, "RPBE": -12.0}, {"member": "Mo₃Al", "note": "With vacancies in equilibrium, r²SCAN has at most about 10^-20 of the guests as interstitials at 400 °C.", "PBEsol": -9.0, "RPBE": -8.7}, {"member": "RuAl", "note": "With vacancies in equilibrium, r²SCAN has at most about 10^-15 of the guests as interstitials at 400 °C. Its own record lists a doubt.", "PBEsol": -16.7, "RPBE": -15.3}, {"member": "RuTi", "note": "With vacancies in equilibrium, r²SCAN has at most about 10^-14 of the guests as interstitials at 400 °C.", "PBEsol": -15.4, "RPBE": -14.8}, {"member": "Ru₂Al₃", "note": "With vacancies in equilibrium, r²SCAN has at most about 10^-10 of the guests as interstitials at 400 °C.", "PBEsol": -18.4, "RPBE": -17.2}, {"member": "RhAl", "note": "With vacancies in equilibrium, r²SCAN has at most about 10^-19 of the guests as interstitials at 400 °C. Its own record lists a doubt.", "PBEsol": -9.7, "RPBE": -9.6}, {"member": "OsAl", "note": "With vacancies in equilibrium, r²SCAN has at most about 10^-24 of the guests as interstitials at 400 °C. Its own record lists a doubt.", "PBEsol": -13.8, "RPBE": -12.2}, {"member": "IrAl", "note": "With vacancies in equilibrium, r²SCAN has at most about 10^-30 of the guests as interstitials at 400 °C. Its own record lists a doubt.", "PBEsol": -11.3, "RPBE": -10.8}, {"member": "PtAl₂", "note": "In its lowest form the guest has taken a host atom's site, and pushed that atom out. In the lowest interstitial at least one of the host's atoms has left its own site, which may take a high barrier. The values assume that such an atom stays near, though it may go off altogether and leave the guest with a vacancy. By the quicker settings, the guest in the undisturbed crystal lies about 2.8 eV higher, and would have a higher solution energy, a stronger binding to vacancies and perhaps a lower barrier, by up to that much. Its own record lists a doubt.", "PBEsol": -23.3, "RPBE": -21.5}, {"member": "AuAl₂", "note": "In the lowest interstitial at least one of the host's atoms has left its own site, which may take a high barrier. The values assume that such an atom stays near, though it may go off altogether and leave the guest with a vacancy. By the quicker settings, the guest in the undisturbed crystal lies about 0.8 eV higher, and would have a higher solution energy, a stronger binding to vacancies and perhaps a lower barrier, by up to that much. With vacancies in equilibrium, r²SCAN has at most about 10^-2 of the guests as interstitials at 400 °C. Its own record lists a doubt.", "PBEsol": -9.1, "RPBE": -8.8}]}]}